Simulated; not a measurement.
{"formula": "SiAsSe", "space_group": "Pnna", "property": "Raman spectrum", "method": {"name": "harmonic modes at Γ, from force constants by displacements in r²SCAN+rVV10, and Born charges and Raman tensors by perturbation theory in r²SCAN, with Placzek's formula for a powder's areas at 532 nm and 300 K, off resonance", "program": "The DFT code, with our own scripts for the modes, their symmetries and their areas", "known_error": "In our tests on 40 insulators, half of 110 measured Raman lines were met within 1.4%, and nine in ten within 7%; the line of largest area was the one that is measured strongest in 8 of 10 crystals (whose spectra we took from memory), and no efficiency was set against a measured one."}, "notes": ["Strongest means of largest area. Widths aren't calculated, and a narrow line may stand taller.", "Only a few kinds of bond are examined in naming a mode's motion, so it may also stretch others.", "The remaining notes are on the crystal's structure and ground state.", "The gap in r²SCAN+rVV10 is typically 20 to 30% too narrow, by our tests."], "caution": "Some of these results are doubtful; see the notes after them.", "structure": {"cell": {"a": 4.948, "b": 9.898, "c": 12.035}, "sites": [["Si", "4c", 0.25, 0, 0.2348], ["Si", "4d", 0.702, 0.25, 0.25], ["As", "8e", 0.0729, 0.5889, 0.8642], ["Se", "8e", 0.0638, 0.6531, 0.3846]], "relaxed_in": "r²SCAN+rVV10", "starting_structure": "a guess, made by putting other elements into another crystal's structure, and relaxing or resizing it with learned potentials"}, "values": {"lines_allowed_by_symmetry": 36, "strongest_line_cm-1": 207, "strongest_line_percent_of_area": 46, "strongest_line_efficiency_1e-9_per_cm_per_sr": 5100, "total_efficiency_1e-9_per_cm_per_sr": 11000, "lines": [{"frequency_cm-1": 28, "symmetry": "B2g", "area_percent_of_strongest": null, "kinetic_energy_and_motion": "Se 54%, As 31%, Si 15%"}, {"frequency_cm-1": 34, "symmetry": "B3g", "area_percent_of_strongest": null, "kinetic_energy_and_motion": "As 44%, Se 40%, Si 16%"}, {"frequency_cm-1": 47, "symmetry": "B1g", "area_percent_of_strongest": null, "kinetic_energy_and_motion": "As 42%, Se 42%, Si 15%"}, {"frequency_cm-1": 51, "symmetry": "B2g", "area_percent_of_strongest": 2, "kinetic_energy_and_motion": "Se 47%, As 45%"}, {"frequency_cm-1": 64, "symmetry": "Ag", "area_percent_of_strongest": 7, "kinetic_energy_and_motion": "Se 44%, As 42%"}, {"frequency_cm-1": 72, "symmetry": "B1g", "area_percent_of_strongest": 21, "kinetic_energy_and_motion": "Se 96%"}, {"frequency_cm-1": 89, "symmetry": "B2g", "area_percent_of_strongest": 2, "kinetic_energy_and_motion": "Se 73%, As 16%"}, {"frequency_cm-1": 91, "symmetry": "Ag", "area_percent_of_strongest": 3, "kinetic_energy_and_motion": "Se 89%"}, {"frequency_cm-1": 96, "symmetry": "B3g", "area_percent_of_strongest": 3, "kinetic_energy_and_motion": "Se 83%"}, {"frequency_cm-1": 108, "symmetry": "B2g", "area_percent_of_strongest": 6, "kinetic_energy_and_motion": "As 69%, Se 20%"}, {"frequency_cm-1": 118, "symmetry": "B1g", "area_percent_of_strongest": "<1", "kinetic_energy_and_motion": "Se 56%, As 23%, Si 22%"}, {"frequency_cm-1": 120, "symmetry": "B3g", "area_percent_of_strongest": 6, "kinetic_energy_and_motion": "As 76%, Se 17%"}, {"frequency_cm-1": 136, "symmetry": "B3g", "area_percent_of_strongest": "<1", "kinetic_energy_and_motion": "As 46%, Se 39%, Si 15%"}, {"frequency_cm-1": 145, "symmetry": "Ag", "area_percent_of_strongest": 7, "kinetic_energy_and_motion": "Se 49%, As 35%, Si 16%"}, {"frequency_cm-1": 152, "symmetry": "B2g", "area_percent_of_strongest": 2, "kinetic_energy_and_motion": "Se 53%, As 35%"}, {"frequency_cm-1": 164, "symmetry": "B1g", "area_percent_of_strongest": "<1", "kinetic_energy_and_motion": "As 56%, Se 29%"}, {"frequency_cm-1": 165, "symmetry": "B3g", "area_percent_of_strongest": "<1", "kinetic_energy_and_motion": "As 53%, Se 40%"}, {"frequency_cm-1": 167, "symmetry": "B2g", "area_percent_of_strongest": "<1", "kinetic_energy_and_motion": "As 71%, Se 19%"}, {"frequency_cm-1": 198, "symmetry": "B1g", "area_percent_of_strongest": "<1", "kinetic_energy_and_motion": "As 57%, Se 42%"}, {"frequency_cm-1": 199, "symmetry": "B3g", "area_percent_of_strongest": 2, "kinetic_energy_and_motion": "Se 54%, As 45%"}, {"frequency_cm-1": 207, "symmetry": "Ag", "area_percent_of_strongest": 100, "kinetic_energy_and_motion": "As 54%, Se 44%"}, {"frequency_cm-1": 224, "symmetry": "Ag", "area_percent_of_strongest": 6, "kinetic_energy_and_motion": "As 64%, Se 35%"}, {"frequency_cm-1": 227, "symmetry": "B1g", "area_percent_of_strongest": 14, "kinetic_energy_and_motion": "As 94%"}, {"frequency_cm-1": 232, "symmetry": "Ag", "area_percent_of_strongest": 9, "kinetic_energy_and_motion": "As 82%, Se 18%"}, {"frequency_cm-1": 345, "symmetry": "B2g", "area_percent_of_strongest": "<1", "kinetic_energy_and_motion": "Si 81%, As 18%; stretches Si–As"}, {"frequency_cm-1": 349, "symmetry": "B3g", "area_percent_of_strongest": "<1", "kinetic_energy_and_motion": "Si 79%, As 20%; stretches Si–As"}, {"frequency_cm-1": 363, "symmetry": "B2g", "area_percent_of_strongest": "<1", "kinetic_energy_and_motion": "Si 80%, Se 16%; stretches Si–Se"}, {"frequency_cm-1": 368, "symmetry": "B3g", "area_percent_of_strongest": "<1", "kinetic_energy_and_motion": "Si 81%; stretches Si–Se"}, {"frequency_cm-1": 388, "symmetry": "Ag", "area_percent_of_strongest": 4, "kinetic_energy_and_motion": "Si 80%; stretches Si–Se and Si–As"}, {"frequency_cm-1": 393, "symmetry": "B1g", "area_percent_of_strongest": 7, "kinetic_energy_and_motion": "Si 85%; stretches Si–Se"}, {"frequency_cm-1": 400, "symmetry": "B2g", "area_percent_of_strongest": "<1", "kinetic_energy_and_motion": "Si 86%; stretches Si–As"}, {"frequency_cm-1": 400, "symmetry": "B1g", "area_percent_of_strongest": "<1", "kinetic_energy_and_motion": "Si 78%, As 16%; stretches Si–As"}, {"frequency_cm-1": 426, "symmetry": "Ag", "area_percent_of_strongest": 9, "kinetic_energy_and_motion": "Si 83%; stretches Si–Se and Si–As"}, {"frequency_cm-1": 429, "symmetry": "B3g", "area_percent_of_strongest": "<1", "kinetic_energy_and_motion": "Si 87%; stretches Si–Se"}, {"frequency_cm-1": 443, "symmetry": "B2g", "area_percent_of_strongest": "<1", "kinetic_energy_and_motion": "Si 85%; stretches Si–Se"}, {"frequency_cm-1": 495, "symmetry": "B1g", "area_percent_of_strongest": "<1", "kinetic_energy_and_motion": "Si 84%; stretches Si–Se and Si–As"}], "optical_modes_by_where_symmetry_allows_them": {"Raman": "8Ag + 9B1g + 10B2g + 9B3g", "infrared": "8B1u + 9B2u + 8B3u", "neither Raman nor infrared": "8Au"}, "mean_electronic_permittivity": 7.55}, "ground_state": {"method": "r²SCAN+rVV10", "program": "dft", "energy_above_hull_meV_per_atom": 0, "magnetic_order": "none"}, "notes_on_the_results": {"notes": ["Its lines under 50 cm⁻¹ aren't counted among the strongest, in the shares or in the efficiencies. They lie close to the laser's own line, and their areas go nearly as the inverse square of an unsure frequency. As calculated, and in percent of the strongest line above 50 cm⁻¹, those areas are under 1 at 28, under 1 at 34 and under 1 at 47 cm⁻¹.", "In the vibration at 207 cm⁻¹, with the largest move of an atom taken as 0.1 Å, the first-order changes of length include +0.04 to +0.05 Å for Si–Se (2.28 to 2.30 Å long), +0.05 to +0.06 Å for Si–As (2.38 to 2.40 Å long) and +0.11 Å for As–As (2.48 Å long).", "With a least direct gap of only 2.43 eV in r²SCAN+rVV10, the Raman strengths are rough, and in our test a gap of 1.2 eV gave ZnO the wrong strongest line. They grow fast as a gap narrows, so any error in the gap shows in them, and a laser of 2.33 eV that is near the real gap, or above it, gives other strengths, by resonance.", "A separate calculation of its harmonic spectrum, by frozen waves, found no imaginary mode at its own wavevectors."]}, "run_times": {"this_property": ["r²SCAN+rVV10 finite-difference Γ-point phonons with their ground state (24 atoms, 36 k-points): 3.6 min on 16 vCPUs (AMD EPYC).", "r²SCAN DFPT permittivity and Born charges with their ground state (24 atoms, 36 k-points, further k-points of its own for the field's response): 1.8 min on 16 vCPUs (AMD EPYC).", "r²SCAN DFPT Raman tensors and χ⁽²⁾ with their ground state (24 atoms, 30 k-points, 84-point k-mesh for the density and further k-points of its own for the field's response): 4.0 min on 16 vCPUs (AMD EPYC).", "Together these used 2.5 vCPU-hours."]}}